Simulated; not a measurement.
{"film": "amorphous Ga–Zn oxide (Ga:Zn = 1:1)", "defect": "an oxygen vacancy", "series": "Oxygen vacancies in amorphous Ga–Zn oxide (Ga:Zn = 1:1), from site to site", "method": "Plane-wave PAW DFT in our DFT code, at the one k-point (¼, ¼, ¼) and at the film's own fixed lattice. r²SCAN found the structures, with the middle of a smooth cutoff at 330 eV in the searches and then at 540 eV. HSE06, DD-PBE0 and HISS are single points at those structures, at 510 eV. DD-PBE0 has 1/ε∞ = 0.306 of exact exchange, by the film's calculated ε∞, and HISS is a double range-separated hybrid. An even number of electrons was relaxed without spin, and then tested for a lower magnetic state in r²SCAN, but in the hybrids only at saddles with a narrow gap. \"HSE06, relaxed\" is no single point, but has each structure converged again in HSE06. At each charge DFT relaxed starting structures about the site, and for a full shell that stayed there a learned potential proposed more. The lowest form at the site was taken, which needn't be the lowest in the cell. Where hops were searched, it then settled, step by step, into any lower minimum that it reaches with its electrons kept, either over less than 0.2 eV or, if that minimum is no hop away, by a way no higher than its lowest hop. Values are for the settled form unless they say otherwise. A vacancy lies at that O site of the perfect film which is left over when all O are matched to those by the least movement, so it can move while trapped electrons stay on some of the same metals. An ionised one often settles at another site, and its main level then includes that move. Annealing, which wasn't done, would let an ionised one find lower sites and the glass close up further about it, and so raise its levels. A hop moves an O or H by over 1.5 Å to another site, or changes what an H is bonded to. It keeps any trapped electrons at every minimum and saddle on its way, and in r²SCAN has a barrier back of at least 0.15 eV. Its barrier is r²SCAN's highest saddle over the start, with no zero-point energy or correction for images. Where it has several, those within 0.1 eV of that one were tested too, and some lower ones, as where its prefactor is large. Its rate adds the waiting time over any of them that lengthens the wait by a quarter or more in some method. An untested one may still be the slowest. A rate is along that one way, and counts no time in any minimum but the start. A hop's end may fall further. A single hop may be undone, so these aren't the activation energies of diffusion. Climbing-image nudged elastic bands (NEBs) ran towards the likeliest neighbouring minima. A saddle was sought at each hump, and any that converged was relaxed down both sides, until saddles, or NEBs with no hump, joined the two ends, or a few rounds had run. The lowest hops found are given, with each sort of end in turn. Rates are from harmonic transition-state theory with quantum modes and no thermal expansion, times Skodje and Truhlar's tunnelling factor for a parabolic barrier. A prefactor is one saddle's rate divided by exp(−barrier/kT), so it includes the zero-point energy, which the barrier leaves out. Every method's rate has r²SCAN's prefactor, in which any other mode within 15 cm⁻¹ of zero counts as 15. The modes are the whole cell's, at the lower cutoff. Structures and charges are r²SCAN's. In, Ga and Zn count as bonded to O within 2.65, 2.35 and 2.5 Å, and to H within 2.45, 2.2 and 2.25. A bond to O is broken or made if it passes that by 0.15 Å on both sides. Coordinates are in Å from the O, the vacant site, the H or the middle of two H.", "film's_making": "The film is modelled by 8 cubic, periodic and stoichiometric cells of 162 atoms, with no surface and no hydrogen of their own. A learned potential cooled each from a melt, at 10 K/ps from 1,900 to 700 K, at no pressure. r²SCAN relaxed the cells to zero pressure, though a cube keeps a shear stress of about 1 GPa, and aged them: it put a vacancy (neutral, and +2) or a proton at each O, or a hydride beside each metal atom, relaxed, undid that and relaxed again, and kept any form that was over 0.04 eV lower with no O–O or metal–metal bond. A wider search can still find lower ones. A sputtered or ALD film isn't made so, and its structure may differ.", "known_errors": "At 34 sites r²SCAN's search was repeated with twice the effort and another seed. Of their 50 lowest barriers, 37 stayed within 0.05 eV. The rest moved by a median of 24%, and three several-fold, mostly as the defect began in another form. At the full cutoff and with opposite finite differences, 12 hops' r²SCAN prefactors moved by 0.08 of a decade (root mean square; 20%), but the harmonic approximation itself wasn't tested. Converged again in cells eight times as large, in r²SCAN at the lower cutoff, 61 barriers moved by 0.10 eV (root mean square; 12% of their mean), and most where the defect rearranges the film widely. Nine more had saddles whose filled level lay over r²SCAN's conduction edge or within 0.3 eV of it, and at least four of those ionised. Even with their electrons kept at the defect, the nine fell by 25% on average (17% in HSE06 at those structures), and two by over 75%. At the same structures, 31 r²SCAN barriers differed in VASP by 0.05 eV (root mean square; 6%). Against the RPA at the same structures, 36 barriers of defects with H were on average 12% lower in r²SCAN, and 7 to 8% in HSE06 and DD-PBE0, while HISS's scattered by 12%. For 24 of bare vacancies, the root mean square difference was 5% in HSE06 and DD-PBE0, 10% in r²SCAN and 14% in HISS. ", "lab_check": "We found no measured barrier or rate that is known to be this defect's, so these values are unchecked. Models of films' anneals and transistors' drift that were built on like calculations have missed their tests against measurements.", "cell": {"atoms": "Ga36 Zn36 O90", "side_Å": 12.7, "film's_density_g/cm³": 5.17}, "site": "cell 5, site 148 (Ga2Zn), an O that was chosen at random, apart from its cell's others", "charges": [{"charge": "+2", "start": {"vacant_O_site_in_the_perfect_film": {"its_metals_(and_how_many_O_each_has)": "Ga at 1.83 Å (4 O), Ga at 1.84 Å (4 O), Zn at 2.05 Å (4 O)", "Bader_charge_e": -1.3, "electron's_potential_energy_over_the_mean_at_O_eV": -0.21}}, "search": "12 relaxations at neighbouring places, 27 NEBs and 24 saddles", "hops": [{"hop": "the vacancy moves", "saddles_on_the_way": 2, "film's_change": {"furthest_move": "O by 2.46 Å", "move_over_0.5_Å": "15 O, 6 Ga and 2 Zn", "bonds_broken": "6 Ga–O and 7 Zn–O", "bonds_made": "2 Ga–O and 8 Zn–O"}, "saddle": {"its_unstable_mode_moves_most": "O", "moving_O's_metals": "Ga at 1.79 Å (4 O), Ga at 1.80 Å (4 O)", "atoms_within_3.5_Å_of_the_moving_O_xyz": "O 0.00 0.00 0.00; Ga 0.24 1.63 -0.68; Ga -0.56 -1.71 0.00; O 1.34 2.33 0.61; Zn -1.92 -0.10 2.04; O -1.53 2.05 -1.21; O 0.70 -2.69 1.06; O 2.78 -0.64 1.07; O -1.88 -2.11 1.26; O -0.74 -2.58 -1.57; Zn 2.38 1.11 1.77; Ga 3.00 -1.54 -0.53", "imaginary_wavenumber_cm⁻¹": 96}, "end": {"metals_about_the_emptied_site": "GaZn3"}, "end_over_the_start_eV": {"r²SCAN": -0.86, "HSE06": -0.9, "DD-PBE0": -0.82, "HISS": -0.83, "HSE06, relaxed": -0.91}, "barrier_eV": {"r²SCAN": 0.66, "HSE06": 0.76, "DD-PBE0": 0.91, "HISS": 1.09, "HSE06, relaxed": 0.76}, "barrier's_range_across_methods": {"eV": 0.43, "percent_of_their_mean": 52}, "zero-point_change_eV": -0.13, "rates": {"100 °C": {"prefactor_THz": 270.0, "log10_of_the_rate_per_second": {"r²SCAN": 5.6, "HSE06": 4.1, "DD-PBE0": 2.2, "HISS": -0.3, "HSE06, relaxed": 4.2}, "range_in_decades": 5.8}, "250 °C": {"prefactor_THz": 150.0, "log10_of_the_rate_per_second": {"r²SCAN": 7.9, "HSE06": 6.8, "DD-PBE0": 5.5, "HISS": 3.7, "HSE06, relaxed": 6.8}, "range_in_decades": 4.2}, "400 °C": {"prefactor_THz": 120.0, "log10_of_the_rate_per_second": {"r²SCAN": 9.2, "HSE06": 8.4, "DD-PBE0": 7.3, "HISS": 5.9, "HSE06, relaxed": 8.4}, "range_in_decades": 3.2}}}, {"hop": "the vacancy moves", "saddles_on_the_way": 3, "at_the_highest": "a rearrangement on the way", "film's_change": {"furthest_move": "O by 2.86 Å", "move_over_0.5_Å": "9 O, 4 Zn and 2 Ga", "bonds_broken": "4 Ga–O and 4 Zn–O", "bonds_made": "2 Ga–O and 7 Zn–O"}, "saddle": {"its_unstable_mode_moves_most": "Ga", "moving_O's_metals": "Zn at 1.90 Å (4 O), Ga at 1.99 Å (4 O), Zn at 2.06 Å (4 O)", "atoms_within_3.5_Å_of_the_moving_O_xyz": "O 0.00 0.00 0.00; Zn 1.78 0.66 0.13; Ga -0.58 -1.34 1.35; Zn -1.57 1.21 0.57; Ga -0.40 0.57 -2.39; O -2.29 -0.81 0.70; O 0.51 -0.71 2.67; O 0.94 -0.57 -2.66; O 1.96 2.15 -1.20; Ga -2.48 -1.58 -1.12; O -2.12 -0.23 -2.37; O -1.22 1.71 2.42; O -2.32 2.16 -0.92; O 3.24 -1.15 -0.35", "imaginary_wavenumber_cm⁻¹": 72}, "end": {"metals_about_the_emptied_site": "GaZn2"}, "end_over_the_start_eV": {"r²SCAN": 0.01, "HSE06": 0.08, "DD-PBE0": 0.16, "HISS": 0.23, "HSE06, relaxed": 0.08}, "barrier_eV": {"r²SCAN": 0.71, "HSE06": 0.85, "DD-PBE0": 0.97, "HISS": 1.12, "HSE06, relaxed": 0.85}, "barrier's_range_across_methods": {"eV": 0.4, "percent_of_their_mean": 45}, "zero-point_change_eV": -0.13, "rates": {"100 °C": {"prefactor_THz": 180.0, "log10_of_the_rate_per_second": {"r²SCAN": 4.6, "HSE06": 2.8, "DD-PBE0": 1.1, "HISS": -0.8, "HSE06, relaxed": 2.8}, "range_in_decades": 5.5}, "250 °C": {"prefactor_THz": 100.0, "log10_of_the_rate_per_second": {"r²SCAN": 7.2, "HSE06": 5.9, "DD-PBE0": 4.6, "HISS": 3.3, "HSE06, relaxed": 5.8}, "range_in_decades": 3.9}, "400 °C": {"prefactor_THz": 81.0, "log10_of_the_rate_per_second": {"r²SCAN": 8.6, "HSE06": 7.6, "DD-PBE0": 6.6, "HISS": 5.6, "HSE06, relaxed": 7.6}, "range_in_decades": 3.0}}}, {"hop": "the vacancy moves", "saddles_on_the_way": 2, "at_the_highest": "a rearrangement on the way", "film's_change": {"furthest_move": "O by 2.82 Å", "move_over_0.5_Å": "13 O, 4 Ga and 6 Zn", "bonds_broken": "7 Ga–O and 7 Zn–O", "bonds_made": "3 Ga–O and 12 Zn–O"}, "saddle": {"its_unstable_mode_moves_most": "O", "moving_O's_metals": "Ga at 1.87 Å (4 O), Ga at 1.87 Å (4 O), Zn at 2.03 Å (4 O)", "atoms_within_3.5_Å_of_the_moving_O_xyz": "O 0.00 0.00 0.00; Ga 0.31 1.07 1.50; Ga -0.52 0.27 -1.78; Zn 0.57 -1.83 0.69; Zn -2.26 -1.15 0.27; O -2.07 -0.67 -1.61; O 2.17 0.77 1.45; Ga 2.38 -0.67 -1.55; O -0.51 0.23 2.88; O 1.17 -0.05 -2.71; O -1.15 -2.72 0.48; O 1.99 -2.15 -0.68; O -0.78 2.04 -2.18; O 0.03 2.85 1.23; Zn -0.28 3.25 -0.71; O 1.89 2.59 -0.95; O -3.12 0.23 1.45; O 1.64 -2.13 2.23; Ga 3.07 1.67 0.09", "imaginary_wavenumber_cm⁻¹": 56}, "end": {"metals_about_the_emptied_site": "Ga2Zn"}, "end_over_the_start_eV": {"r²SCAN": -0.83, "HSE06": -0.78, "DD-PBE0": -0.73, "HISS": -0.73, "HSE06, relaxed": -0.78}, "barrier_eV": {"r²SCAN": 0.98, "HSE06": 1.02, "DD-PBE0": 1.1, "HISS": 1.1, "HSE06, relaxed": 1.02}, "barrier's_range_across_methods": {"eV": 0.12, "percent_of_their_mean": 11}, "zero-point_change_eV": -0.07, "other_saddles_that_slow_it": [{"over_r²SCAN's_highest_eV": {"r²SCAN": -0.12, "HSE06": -0.17, "DD-PBE0": -0.2, "HISS": -0.18}, "imaginary_wavenumber_cm⁻¹": 96, "zero-point_change_eV": -0.02, "prefactor_THz": {"100 °C": 1.7, "250 °C": 1.6, "400 °C": 1.6}}], "rates": {"100 °C": {"prefactor_THz": 190.0, "log10_of_the_rate_per_second": {"r²SCAN": 0.4, "HSE06": 0.3, "DD-PBE0": -0.6, "HISS": -0.8, "HSE06, relaxed": 0.3}, "range_in_decades": 1.1}, "250 °C": {"prefactor_THz": 150.0, "log10_of_the_rate_per_second": {"r²SCAN": 3.8, "HSE06": 3.9, "DD-PBE0": 3.3, "HISS": 3.1, "HSE06, relaxed": 3.9}, "range_in_decades": 0.7}, "400 °C": {"prefactor_THz": 140.0, "log10_of_the_rate_per_second": {"r²SCAN": 5.7, "HSE06": 5.8, "DD-PBE0": 5.3, "HISS": 5.2, "HSE06, relaxed": 5.8}, "range_in_decades": 0.6}}, "notes": ["Its rates count the other saddle given too, while the barrier and the prefactor beside them are those of r²SCAN's highest alone. A height over it is from single points at both saddles, as the search left them, with spin tested only at a narrow gap. Relaxed HSE06 takes HSE06's."]}]}, {"charge": "0", "start": {"vacant_O_site_in_the_perfect_film": {"its_metals_(and_how_many_O_each_has)": "Ga at 1.83 Å (4 O), Ga at 1.84 Å (4 O), Zn at 2.05 Å (4 O)", "Bader_charge_e": -1.3, "electron's_potential_energy_over_the_mean_at_O_eV": -0.21}, "trapped_electrons": {"in_a_bond_whose_level_is_mixed_with_r²SCAN's_highest_valence_state,_or_lies_under_it": "Ga with 3 O (and gains 0.56 e), Ga with 3 O (and gains 0.67 e)", "closest_of_those_metals": "Ga–Ga at 2.55 Å, against 3.10 in the perfect film"}}, "search": "13 relaxations at neighbouring places, 17 NEBs and 17 saddles", "ionising": "It can give electrons to the conduction band. In r²SCAN the lowest such way found has its top 1.91 eV over the start. That is only an upper bound, and has no rate, since the band lies well over its true edge at this k-point. That way is lower than any hop that was found at this charge, so in r²SCAN it would probably ionise first.", "hops": [{"hop": "the vacancy moves", "saddles_on_the_way": 2, "film's_change": {"furthest_move": "O by 3.36 Å", "move_over_0.5_Å": "4 O, 4 Zn and 1 Ga", "bonds_broken": "2 Ga–O and 5 Zn–O", "bonds_made": "5 Ga–O and 3 Zn–O"}, "saddle": {"its_unstable_mode_moves_most": "O", "moving_O's_metals": "Ga at 1.87 Å (4 O), Zn at 2.07 Å (4 O), Zn at 2.16 Å (4 O), Ga at 2.26 Å (4 O)", "atoms_within_3.5_Å_of_the_moving_O_xyz": "O 0.00 0.00 0.00; Ga -1.31 -0.11 1.33; Zn -0.26 -0.72 -1.92; Zn 1.01 1.91 -0.13; Ga 0.90 -1.90 0.84; O 2.62 0.68 -0.61; O 0.12 1.12 -2.57; O -0.45 0.83 2.68; O -2.82 0.89 0.56; O -2.19 -1.25 -1.82; O 2.74 -1.86 0.45; Zn 2.04 1.10 -2.45; Ga -3.23 0.15 -1.23", "imaginary_wavenumber_cm⁻¹": 239}, "end": {"trapped_electrons": {"of_the_highest_filled_level": "Zn with 2 O has 28% (and gains 0.62 e), Zn with 3 O has 24% (and gains 0.53 e)", "closest_of_those_metals": "Zn–Zn at 2.39 Å, against 3.39 in the perfect film"}, "metals_about_the_emptied_site": "GaZn2"}, "end_over_the_start_eV": {"r²SCAN": -0.35, "HSE06": -0.37, "DD-PBE0": -0.39, "HISS": -0.44, "HSE06, relaxed": -0.36}, "barrier_eV": {"r²SCAN": 1.92, "HSE06": 2.23, "DD-PBE0": 2.44, "HISS": 2.74, "HSE06, relaxed": 2.24}, "barrier's_range_across_methods": {"eV": 0.82, "percent_of_their_mean": 35}, "zero-point_change_eV": -0.1, "rates": {"100 °C": {"prefactor_THz": 190.0, "log10_of_the_rate_per_second": {"DD-PBE0": -18.6, "HISS": -22.8}, "range_in_decades": 4.1}, "250 °C": {"prefactor_THz": 130.0, "log10_of_the_rate_per_second": {"DD-PBE0": -9.4, "HISS": -12.3}, "range_in_decades": 2.9}, "400 °C": {"prefactor_THz": 110.0, "log10_of_the_rate_per_second": {"DD-PBE0": -4.2, "HISS": -6.5}, "range_in_decades": 2.3}}, "notes": ["At the saddle, in r²SCAN, HSE06 and relaxed HSE06, the highest filled level lies over the conduction edge or within 0.3 eV of it, so in a larger cell the band may take its electrons."]}]}], "note_on_the_runs": "A run of rough relaxations has up to four, with the time of all and the steps of the longest.", "run_times": ["rough r²SCAN relaxations of a search, in our DFT code, 7 runs (161 atoms): 130 to 691 s each on 4 vCPUs (AMD EPYC, Intel Xeon).", "rough r²SCAN bands, with their saddles and descents, in our DFT code, 44 runs (161 atoms): 102 to 2,688 s each on 4 vCPUs (AMD EPYC, Intel Xeon).", "r²SCAN saddle search and single point, in our DFT code, 5 runs (161 atoms): 178 to 321 s each on 8 vCPUs (AMD EPYC).", "single points in HSE06, DD-PBE0, HISS, with the search for lower states, in our DFT code, 8 runs (161 atoms): 38 to 129 s each on one H100.", "HSE06 saddle search and single point, in our DFT code, 4 runs (161 atoms): 25 to 32 s each on one H100.", "r²SCAN relaxation and single point, in our DFT code, 4 runs (161 atoms): 135 to 161 s each on 8 vCPUs (AMD EPYC).", "HSE06 relaxation and single point, in our DFT code, 4 runs (161 atoms): 22 to 23 s each on one H100.", "the whole cell's rough r²SCAN force constants, by finite differences, in our DFT code, 7 runs (161 atoms): 152 to 189 s each on one H100.", "single points in r²SCAN, HSE06, DD-PBE0, HISS, with the search for lower states, in our DFT code, 2 runs (161 atoms): 51 to 61 s each on one H100."]}